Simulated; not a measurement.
{"reaction": "RhCp(CO) + HF → RhHCpF(CO)", "what": "Oxidative addition in the gas: the metal inserts into the F–H bond of HF.", "abbreviations": {"Cp": "cyclopentadienyl, C5H5"}, "about": "One reaction of two uncharged molecules in the gas. The first is a precursor for atomic layer or chemical vapour deposition, a fragment of one or the product of its earlier exchanges, and the other a co-reactant, etchant, by-product or radical that it may meet. Such reactions run where doses overlap, and are only analogues of those on a surface. The reaction was listed by rule, so the same pair may react faster in another way, and its molecules may never have been made. Each is taken as a monomer, though some, such as BH3 and many of Al's, dimerise. Formulas show which atoms are joined, and no multiple bonds.", "method": {"program": "PySCF 2.15.1, in Gaussian basis sets with density fitting. Elements beyond Kr have scalar-relativistic core potentials, and lighter ones no relativity.", "search": "The learned potential OrbMol-v2 searched each molecule's shapes, conformers and spins. It sought the path from random guesses with the bonds half made, and by drawing the free molecules together, and followed each saddle down on both sides. Isomers of one complex are taken to interconvert freely.", "structures": "The lowest few forms of each molecule and the lowest path's saddles were relaxed in ωB97X-D3(BJ), in def2-TZVP with def2-SVP on C and H. So were that path's intermediates, and the reactants' complex and the deepest one where the potential binds them by over 34 kJ/mol, in one whole spin. That functional also gave the harmonic vibrations (by finite differences), the dipoles, the Mayer bond orders and the Hirshfeld charges, whose free atoms are spherical, spin-restricted Hartree–Fock ones.", "energies": "Single points on those structures in def2-TZVPD, with no counterpoise correction. ωB97M-V is the main method, and each molecule has the spin that is lowest in it. Open shells are unrestricted, and so is a singlet saddle, pair's complex or molecule with a partly filled d shell, where ωB97X-D3(BJ) finds that lower. Those states were tested for stability only in that functional, from which the others start. The d⁰ molecules of Cr, Ru and Os were tested too, unless a doubt says otherwise, but are taken as open shells only where all four functionals prefer that by 8 kJ/mol or more, since exact exchange favours it. Other singlet molecules are restricted and untested. r²SCAN has no exact exchange, and usually puts barriers too low. Spin–orbit coupling is left out, but for the levels of free O, OH and halogen atoms, which are from separate first-order PBE0 runs in our DFT code.", "CCSD(T)": "On restricted Hartree–Fock orbitals with a frozen core, in def2-TZVPP, plus MP2's change on going to def2-QZVPP. It isn't extrapolated to a complete basis. Transition metals' outer s and p shells, and the d shells of Ga to Br and In to I, are correlated in these valence bases with no counterpoise correction, which overbinds their saddles and complexes (by up to 26 kJ/mol, or 39%, in a few tests in MP2).", "thermal_terms": "Ideal gases at 1 bar, of rigid rotors with unscaled harmonic vibrations, each in one conformer. The entropy of modes under about 100 cm⁻¹ is damped by Grimme's formula. All the methods share these terms.", "rates": "Transition-state theory from the free reactants over each saddle, with Eckart's tunnelling. That is in series with their meeting, as hard spheres 5 Å across, and with the products' parting, by detailed balance with such a meeting (or for a single product, with its falling apart at kT/h). They're forward rates, in the limit of high pressure, with any complex in a steady state. An error of 10 kJ/mol changes one eightfold at 300 °C. The shared entropies' error can be tenfold too, and isn't in the spread."}, "known_errors": ["Against measurements on small molecules, ωB97M-V missed three of our five marks. Its reaction enthalpies are off by 7 kJ/mol on average (8%) in 27 cases with no transition metal, which passed, and by 20 (24%) in 14 with one, which missed. Its 16 rates of abstraction are off threefold on average, which passed. Its 12 other rates are off twentyfold, and their changes between like cases by 106%, which missed. The worst are its only two of transition metals: Ti(NMe2)4 with NH3 is ten million times too slow, for no known reason, and Fe(CO)4 with H2, which changes spin, 20,000 times too fast. Its 20 activation energies are off by 7 kJ/mol (42%), which missed. In that order CCSD(T), which lacks that Ti case, is off by 6%, 16%, elevenfold, eightfold and 21%. Four more cases have no calculated rate. Nearly all the rates are of silanes and germanes, and none is of Mo, W, Ru, Rh or Ir, nor of an exchange between centres, a silylation, an addition to an oxo or a transfer of O.", "In 47 random cases with a rate, most of them small, a separate search from other random starts gave one over ten times higher in 1 (2%), by 300,000 times, and over ten times lower in 2.", "DFT refines only the potential's lowest saddle for a stage, unless that fails. "], "molecules": {"RhCp(CO)": {"spin": "singlet", "other_spins_over_it_kJ_mol": {"triplet": {"ωB97M-V": 2.1, "PW6B95-D3(BJ)": 2.7, "PBE0-D3(BJ)": -0.2, "r²SCAN-D4": -1.4}}, "charges_e": ["Rh +0.22"], "dipole_D": 2.07, "symmetry_number": 1}, "HF": {"spin": "singlet", "reacting_bonds": ["F–H 0.93 Å, order 0.97"], "charges_e": ["F -0.22"], "dipole_D": 1.9, "symmetry_number": 1}, "RhHCpF(CO)": {"spin": "singlet", "reacting_bonds": ["Rh–F 1.97 Å, order 0.67", "Rh–H 1.53 Å, order 0.87"], "charges_e": ["Rh +0.38"], "dipole_D": 5.22, "symmetry_number": 1}}, "the_parted_bond_in_the_product": "F–H 2.39 Å, order 0.00", "reaction_enthalpy_at_298_K_kJ_mol": {"ωB97M-V": -66.4, "PW6B95-D3(BJ)": -59.2, "PBE0-D3(BJ)": -61.9, "r²SCAN-D4": -93.6, "CCSD(T)": -61.9, "range": "34.4 kJ/mol, 50% of their mean size", "signs": "agree"}, "of_which_zero_point_kJ_mol": 7.9, "reaction_entropy_at_298_K_J_mol_K": -145.1, "ωB97M-V_reaction_free_energy_at_1_bar_kJ_mol": {"100 °C": -12.1, "200 °C": 2.7, "300 °C": 17.5, "400 °C": 32.3}, "paths": [{"whole_spin": "singlet", "tries": 176, "path": "The lowest found. A lower one may exist.", "stages": [{"saddle_between": "the reactants' complex and the product, by descents on the potential, whose saddle is like this one", "imaginary_mode_cm-1": "1122i", "enthalpy_over_the_free_reactants_at_298_K_kJ_mol": {"ωB97M-V": 9.6, "PW6B95-D3(BJ)": 12.2, "PBE0-D3(BJ)": 7.1, "r²SCAN-D4": -22.2, "CCSD(T)": 9.6, "range": "34.4 kJ/mol, 283% of their mean size", "signs": "differ"}, "of_which_zero_point_kJ_mol": 0.9, "entropy_at_298_K_J_mol_K": -143.8, "parting": ["F–H 1.33 Å, order 0.33"], "forming": ["Rh–F 2.10 Å, order 0.39", "Rh–H 1.59 Å, order 0.58"], "charge_on_the_first_reactants_atoms_e": 0.24, "structure_Å": "Rh 0.00 0.00 0.00; C 0.95 -2.00 -0.25; H 1.05 -2.46 -1.23; C 1.88 -1.14 0.38; H 2.84 -0.83 -0.03; C 1.38 -0.80 1.70; H 1.89 -0.16 2.42; C 0.12 -1.39 1.86; H -0.53 -1.31 2.72; C -0.20 -2.05 0.60; H -1.10 -2.64 0.42; C -1.78 0.50 -0.30; O -2.87 0.78 -0.48; F 0.71 1.82 -0.77; H 0.28 0.73 -1.39"}], "lowest_complexes_found": [{"what": "the reactants' complex", "enthalpy_over_the_free_reactants_at_298_K_kJ_mol": {"ωB97M-V": -34.0, "PW6B95-D3(BJ)": -29.8, "PBE0-D3(BJ)": -29.1, "r²SCAN-D4": -37.9, "range": "8.8 kJ/mol, 27% of their mean size", "signs": "agree"}, "entropy_at_298_K_J_mol_K": -116.7, "parting": ["F–H 0.93 Å, order 0.92"], "forming": ["Rh–F 2.35 Å, order 0.17", "Rh–H 2.60 Å, order 0.00"], "charge_on_the_first_reactants_atoms_e": -0.12}]}], "rates": {"°C": [100, 200, 300, 400], "log10_rate_constant_cm3_per_molecule_and_s": {"ωB97M-V": [-15.0, -14.6, -14.4, -14.2], "PW6B95-D3(BJ)": [-15.3, -14.9, -14.6, -14.4], "PBE0-D3(BJ)": [-14.6, -14.4, -14.1, -14.0], "r²SCAN-D4": [-10.8, -11.3, -11.6, -11.8], "CCSD(T)": [-15.0, -14.6, -14.4, -14.2], "range": [4.5, 3.6, 3.0, 2.6]}, "ωB97M-V_log10_chance_per_collision": [-5.7, -5.4, -5.2, -5.0], "ωB97M-V_limited_at_300_°C_by": "a saddle", "ωB97M-V_tunnelling_factor_at_the_highest_saddle": [2.1, 1.6, 1.4, 1.3]}, "doubts": ["A single product has to lose its energy in collisions, so at a reactor's low pressure the rate can be far lower, or the product may fall apart in another way."], "run_times": ["search over shapes, conformers and spins, with the learned potential OrbMol-v2, 3 runs (2 to 15 atoms): 12 to 100 s each on 4 vCPUs (AMD EPYC, Intel Xeon).", "ωB97X-D3(BJ) relaxations and vibrations, and single points in four functionals, in PySCF, 2 runs (13 to 15 atoms): 707 to 1,894 s each on 8 vCPUs (AMD EPYC).", "ωB97X-D3(BJ) relaxations and vibrations, and single points in four functionals, in PySCF (2 atoms): 10 s on 4 vCPUs (AMD EPYC).", "search for a reaction's path, with the learned potential OrbMol-v2, 2 runs (15 atoms): 261 to 338 s each on 16 vCPUs (AMD EPYC).", "ωB97X-D3(BJ) saddle search and vibrations, and single points in four functionals, in PySCF (15 atoms): 789 s on 8 vCPUs (Intel Xeon).", "ωB97X-D3(BJ) relaxation of a complex, its vibrations, and single points in four functionals, in PySCF (15 atoms): 1,158 s on 8 vCPUs (Intel Xeon).", "CCSD(T) in a triple-zeta basis, and MP2 in that and a quadruple-zeta one, in PySCF, 2 runs (15 atoms): 2,203 to 6,670 s each on 32 vCPUs (AMD EPYC, Intel Xeon).", "CCSD(T) in a triple-zeta basis, and MP2 in that and a quadruple-zeta one, in PySCF (13 atoms): 2,704 s on 16 vCPUs (Intel Xeon).", "CCSD(T) in a triple-zeta basis, and MP2 in that and a quadruple-zeta one, in PySCF (2 atoms): 4 s on 4 vCPUs (AMD EPYC)."]}